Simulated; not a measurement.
{"formula": "LiVOF4", "space_group": "P2_1/c", "property": "band gap", "method": {"name": "HSE06, without phonons or spin–orbit coupling, but for the values that name the coupling", "program": "dft"}, "notes": ["HSE06's band edges were sought on its k-mesh, at points where the ground state's bands lie at or near their edges, and where its own levels pointed to a narrower gap. So a place that symmetry doesn't fix is usually taken from those bands, and is only rough.", "Coordinates of k are in the reciprocal axes of the conventional cell."], "values": {"band_gap_eV": 5.31, "gap_type": "indirect, but nearly direct", "valence_top_at": "zone-boundary point k = (0.5, 0, 0)", "conduction_bottom_at": "near k = (0, 0.26, 0)", "least_direct_gap_eV": 5.33, "least_direct_gap_at": "zone-boundary point k = (0.5, 0, 0)", "band_gap_with_spin_orbit_eV": 5.31}, "structure": {"cell": {"a": 5.339, "b": 4.831, "c": 12.355, "beta": 99.83}, "sites": [["Li", "4e", 0.1587, 0.2022, 0.3633], ["V", "4e", 0.3185, 0.172, 0.1387], ["O", "4e", 0.1483, 0.5845, 0.5989], ["F", "4e", 0.0906, 0.1142, 0.6968], ["F", "4e", 0.2704, 0.1139, 0.5189], ["F", "4e", 0.3761, 0.5689, 0.3861], ["F", "4e", 0.4225, 0.0612, 0.2857]], "relaxed_in": "r²SCAN", "starting_structure": "a guess, made by putting other elements into another crystal's structure, and relaxing or resizing it with learned potentials"}, "ground_state": {"method": "r²SCAN", "program": "dft", "energy_above_hull_meV_per_atom": 0, "band_gap_eV": 3.72, "magnetic_order": "none"}, "notes_on_the_results": {"notes": ["Spin–orbit coupling doesn't change the gap in r²SCAN on this structure, and so is taken not to change HSE06's."], "on_the_method": {"known_error": "In our tests on 35 oxides of early transition metals to which it gave over 4 eV, HSE06's gap was always wider than the measured one, mostly an edge of absorption, by 1.0 eV on average."}}, "run_times": {"this_property": ["HSE06 single point with band energies (28 atoms, 18 k-points, bands at 8 k-points): 53 s on 16 vCPUs (Intel Xeon).", "r²SCAN+SOC single point with band energies (28 atoms, 32 k-points, with a search for the band edges over many further k-points): 21 s on 16 vCPUs (Intel Xeon).", "Together these used 20 vCPU-minutes.", "Of these, the runs added for a study of the band edges with spin–orbit coupling (methods run: r²SCAN+SOC) used 5.6 vCPU-minutes.", "A calculation may also rest on runs that weren't added for it."]}}